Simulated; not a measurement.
{"title": "Diffusion of Au through Ti₂N, as an interstitial", "series": ["Au in conducting nitrides, between the sites", "Guests in Ti₂N, between the sites"], "method": "Plane-wave PAW DFT in our DFT code, in a neutral periodic cell of the ideal crystal, of fixed size, at 0 K, with no zero-point energy or spin–orbit coupling. The learned potential PET-MAD-S 1.6 proposed starting structures, and gives none of the values. r²SCAN relaxed them with quicker settings: a 2×2×2 k-mesh, a smearing of 0.2 eV, coarser grids, larger cores for a host's late metals, and plane waves that fade out around 390 eV. r²SCAN's energies are single points at those structures, on a 6×6×6 mesh (interpolated from a coarser one) with that cutoff at 510 eV and a search for lower electronic and magnetic states, and are extrapolated from a smearing of 0.1 eV to none. PBEsol, RPBE and optB86b-vdW gave single points on the coarse mesh, with spin only where r²SCAN has moments and with those structures stretched to each one's own lattice, and take r²SCAN's correction for the mesh.", "search": "The potential found 13 forms and tried 61 paths between them. r²SCAN then made 15 relaxations, screened the saddles that could matter by single points, and made 4 climbing-image elastic bands, from bent starts. No saddle's vibrations were calculated. The search lets the guest push out a host atom that stays near, but adds no other defect to the ideal crystal. This is diffusion through the perfect lattice, while in a real film grain boundaries are often much faster.", "definitions": "The migration barrier is the highest saddle of the lowest path found on which the guest can travel without end, over the defect's lowest form. The highest saddle over the guest's own element is the solution energy plus the barrier. The guest comes from face-centred cubic Au. A relaxation volume is by how much the defect would swell the crystal at a fixed shape (which the bulk modulus also assumes), and directions are on the conventional cell's three axes.", "known_errors": "Interstitials' barriers in compounds haven't been checked against measurements. In tests, a final mesh 1.6 times as dense moved 9 barriers by 0.01 eV on average (0.4% of their size, and 0.03 eV at most), and 21 vacancies' formation energies by 0.03 eV on average (1.4% of their size, and 0.13 eV at most). Cells of twice the size moved 14 barriers by 0.09 eV on average (3.0% of their size, and 0.39 eV at most), and 12 vacancies' formation energies by 0.07 eV on average (2.3% of their size, and 0.29 eV at most). VASP in our DFT code's place moved 7 barriers by 0.01 eV on average (0.3% of their size, and 0.02 eV at most), and 4 vacancies' formation energies by 0.01 eV on average (0.3% of their size, and 0.02 eV at most). The search can miss a lower path or form. Of 53 routes that a test searched again, twice as hard and with other potentials, 4 ended with a saddle or a resting form over 0.1 eV lower, and 2 with one that much higher, by up to 23% of the barrier. ", "host": {"name": "Ti₂N", "structure": "anti-rutile", "space_group": "P4_2/mnm (136)", "r²SCAN lattice constants, Å": [4.935, 4.935, 3.023], "r²SCAN bulk modulus, GPa": 217, "supercell": "96 sites, at least 11.57 Å from their images", "formation energy, eV per atom": {"r²SCAN": -1.47, "PBEsol": -1.47, "RPBE": -1.18, "optB86b-vdW": -1.45}, "r²SCAN chemical potentials, in eV from the pure elements'": {"Ti-rich": {"Ti": 0.0, "N": -4.4}, "N-rich": {"Ti": -2.2, "N": 0.0}}}, "values": {"migration barrier, eV": {"r²SCAN": 0.56, "PBEsol": 0.59, "RPBE": 0.54, "optB86b-vdW": 0.55}, "solution energy, eV": {"r²SCAN": 4.87, "PBEsol": 4.78, "RPBE": 4.73, "optB86b-vdW": 4.6}, "highest saddle over the guest's own element, eV": {"r²SCAN": 5.43, "PBEsol": 5.37, "RPBE": 5.27, "optB86b-vdW": 5.15}, "directions": "That barrier is for travel along [0 0 1] or any equivalent.", "migration barrier in all three dimensions, eV": {"r²SCAN": 2.15, "PBEsol": 2.29, "RPBE": 1.94, "optB86b-vdW": 2.19}, "agreement": "r²SCAN, PBEsol, RPBE and optB86b-vdW put the migration barrier from 0.54 to 0.59 eV, a spread of 9% of r²SCAN's value."}, "rates": {"about": "Each is log₁₀ of a rate in s⁻¹, as ν exp(−E/kT) with that functional's energy. ν is 2.4 THz, the frequency in a sine-shaped well of the limiting hop's r²SCAN height, length and mass. That leaves out the entropy and the number of equivalent hops, which can add two or more decades, and an error of 0.1 eV is 0.75 decades at 400 °C.", "one interstitial's passages over the highest saddle": {"100 °C": {"r²SCAN": 4.8, "PBEsol": 4.4, "RPBE": 5.1, "optB86b-vdW": 4.9}, "400 °C": {"r²SCAN": 8.2, "PBEsol": 7.9, "RPBE": 8.3, "optB86b-vdW": 8.2}, "800 °C": {"r²SCAN": 9.8, "PBEsol": 9.6, "RPBE": 9.8, "optB86b-vdW": 9.8}}}, "the lowest form, in r²SCAN": {"form": "The guest lies off the sites, 1.93 Å from the nearest.", "guest's nearest atoms' distances, Å": {"Ti": [2.37, 2.37, 2.37, 2.37, 2.84, 2.84, 2.84, 2.84], "N": [2.68, 2.68, 2.68, 2.68]}, "guest's moment, μB": 0.0, "relaxation volume, Å³": 17.5, "atoms around the guest (x y z from it, Å)": "Ti 1.79 -1.30 0.86; Ti 1.30 1.79 -0.86; Ti -1.30 -1.79 -0.86; Ti -1.79 1.30 0.86; N -0.01 -2.58 0.75; N 2.58 -0.01 -0.75; N 0.01 2.58 0.75; N -2.58 0.01 -0.75; Ti -0.98 -1.46 2.24; Ti 0.98 1.46 2.24; Ti 1.46 -0.98 -2.24; Ti -1.46 0.98 -2.24; N 2.50 -0.01 2.28; N -0.01 -2.50 -2.28; N -2.50 0.01 2.28; N 0.01 2.50 -2.28"}, "the highest saddle, in r²SCAN": {"on a hop in which": "the guest moves 1.51 Å", "guest's nearest atoms' distances, Å": {"Ti": [2.32, 2.33, 2.54, 2.54, 2.54, 2.54], "N": [2.61, 2.62, 2.94, 2.94, 2.95, 2.95]}, "guest's moment, μB": 0.0, "relaxation volume, Å³": 17.9, "atoms around the guest (x y z from it, Å)": "Ti -1.39 1.86 0.00; Ti 1.38 -1.87 0.00; Ti 1.64 1.15 -1.56; Ti 1.64 1.15 1.56; Ti -1.63 -1.16 -1.56; Ti -1.63 -1.16 1.56; N -2.61 -0.02 0.00; N 2.62 0.00 0.00; N -0.02 2.53 1.50; N -0.02 2.53 -1.50; N 0.03 -2.54 1.50; N 0.03 -2.54 -1.50; Ti -0.99 1.47 -2.99; Ti -0.99 1.47 2.99; Ti 1.00 -1.48 -2.99; Ti 1.00 -1.48 2.99"}, "path": {"about": "Energies here are r²SCAN's with the quicker settings, over form A, which is the lowest with the final ones. These hops can be repeated without end, and each round advances the guest by 1.51 Å along [0 0 1] on average.", "forms": {"A": {"energy, eV": 0.0, "form": "The guest lies off the sites, 1.93 Å from the nearest."}}, "hops": [{"from": "A", "to": "A", "in which": "the guest moves 1.51 Å", "top, eV": 0.55}]}, "run_times": ["r²SCAN relaxation of the perfect supercell, in our DFT code (96 atoms): 59 s on 16 vCPUs (AMD EPYC).", "r²SCAN single points at the full cutoff, on the fine mesh with a search for lower electronic states, and on the coarse mesh, in our DFT code, 5 runs (96 to 97 atoms): 666 to 1,129 s each on 16 vCPUs (AMD EPYC, AMD EPYC 9755, Intel Xeon).", "single points in PBEsol, RPBE, optB86b-vdW, in our DFT code, 2 runs (96 to 97 atoms): 85 to 538 s each on 8 vCPUs (AMD EPYC).", "relaxations of a reference crystal or molecule in each functional, in our DFT code, 8 runs (1 to 6 atoms): 7 to 43 s each on 8 vCPUs (AMD EPYC, Intel Xeon).", "a search for forms and paths with the learned potential PET-MAD-S 1.6, which only proposes structures (97 atoms): 536 s on 8 vCPUs (Intel Xeon).", "a stretch of the search for the lowest path, which is many r²SCAN relaxations and elastic bands, in our DFT code (97 atoms): 1,677 s on 16 vCPUs (AMD EPYC)."]}